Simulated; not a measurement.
{"formula": "MgHgPtO4", "space_group": "Imma", "property": "Bader charges", "method": {"name": "r²SCAN, with Bader's analysis of the density", "program": "our DFT code", "known_error": "In our tests on over 100 crystals, our DFT code's and VASP's mean charges of an element differed by 0.01 e in the median, and by about 0.3 e at most, in perchlorates, where our DFT code's match a calculation with all the electrons."}, "notes": ["Sites are numbered by element in the order of the structure's list, and are given only where an element's atoms differ by 0.05 e or more.", "A Bader charge is not an oxidation state: in a salt it's usually smaller, and in an alloy it also counts how the atoms share the space.", "Our own script averages the atoms' charges, and gives any maximum of the density on a bond between two like atoms of a non-metal or metalloid to those atoms.", "The values leave out spin–orbit coupling.", "The remaining notes are on the crystal's structure and ground state.", "In our tests on compounds of Rh, Ir, Pd, Pt or Au with oxygen or a halogen, the gap in r²SCAN was typically 30 to 50% narrower than HSE06's, which may itself be too wide."], "structure": {"cell": {"a": 6.183, "b": 6.396, "c": 8.844}, "sites": [["Mg", "4c", 0.25, 0.25, 0.25], ["Hg", "4e", 0, 0.25, 0.6557], ["Pt", "4a", 0, 0, 0], ["O", "8h", 0, 0.0424, 0.2275], ["O", "8i", 0.2061, 0.25, 0.01]], "relaxed_in": "r²SCAN", "starting_structure": "a guess, made by putting other elements into another crystal's structure, and relaxing or resizing it with learned potentials"}, "values": {"mean_charges_e": {"Mg": 1.75, "Hg": 1.02, "Pt": 1.56, "O": -1.08}, "charges_of_unlike_sites_e": {"O1": -1.17, "O2": -1.0}, "mean_basin_volumes_Å3": {"Mg": 4.6, "Hg": 20.4, "Pt": 13.2, "O": 12.3}}, "ground_state": {"method": "r²SCAN", "program": "our DFT code", "energy_above_hull_meV_per_atom": 0, "magnetic_order": "none"}, "run_times": {"this_property": ["Our DFT code, r²SCAN single point with Bader charges (14 atoms, 6×6×6 k-mesh): 33 s on 4 vCPUs (Intel Xeon)."]}}